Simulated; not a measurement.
{"series": "Substitutes for Al, and its vacancy, at the 1/2⟨110⟩ 60° dislocation in Al", "what_changes": "the defect", "about": "These values are gathered from the members' own records, and the series may have further members that aren't given here. A pair of members is compared in the methods that have both. The methods disagree on it if two put it in opposite orders, each by more than any stated margin, and it's otherwise too close to tell if one is within that margin. Signs are counted likewise. A percentage is null where the mean size is within the margin. Agreement between methods doesn't show that they're right.", "quantities": [{"quantity": "the binding energy at the best place found, in eV (positive for attraction)", "methods_and_checks": ["Plane-wave PAW DFT, on periodic arrays of dislocations 1 to 4 nm apart. PBEsol relaxed the structures, or RPBE those of Fe, Co and Ni, and the other methods are single points. This kind of calculation narrowly missed its check against measurements. r²SCAN gave 9 of 13 bindings within a factor of 1.5 (median error 18%), while H in Al, N in Fe, O in Ta and Ag in Al were 36 to 70% too weak. Differences between like cases had 13 of 16 signs right, but a median error of 53%, where 50% was allowed. That covers only the hosts Al, Fe, Ni, Cu, Ag, Ta and W."], "members": [{"member": "vacancy", "PBEsol": 0.22, "r²SCAN": 0.21, "RPBE": 0.19}, {"member": "Mg", "PBEsol": 0.18, "r²SCAN": 0.21, "RPBE": 0.18}, {"member": "Si", "PBEsol": 0.15, "r²SCAN": 0.2, "RPBE": 0.14}, {"member": "P", "PBEsol": 0.27, "RPBE": 0.34}, {"member": "S"}, {"member": "Ar"}, {"member": "Ti", "note": "Its record lists doubts.", "PBEsol": 0.0, "r²SCAN": 0.01, "RPBE": -0.01}, {"member": "V", "PBEsol": 0.03, "r²SCAN": 0.02, "RPBE": 0.03}, {"member": "Cr", "note": "Its record lists doubts.", "PBEsol": 0.15, "r²SCAN": 0.04, "RPBE": 0.1}, {"member": "Mn", "note": "Its record lists doubts.", "PBEsol": 0.24, "r²SCAN": 0.06, "RPBE": 0.15}, {"member": "Fe", "PBEsol": 0.38, "r²SCAN": 0.25, "RPBE": 0.31}, {"member": "Co", "PBEsol": 0.4}, {"member": "Ni", "PBEsol": 0.35, "r²SCAN": 0.34, "RPBE": 0.3}, {"member": "Cu", "PBEsol": 0.21, "r²SCAN": 0.21, "RPBE": 0.17}, {"member": "Zn", "PBEsol": 0.08, "r²SCAN": 0.08, "RPBE": 0.06}, {"member": "Ga", "PBEsol": 0.08, "r²SCAN": 0.09, "RPBE": 0.11}, {"member": "Ge", "PBEsol": 0.14, "r²SCAN": 0.18, "RPBE": 0.15}, {"member": "Y", "PBEsol": 0.7}, {"member": "Zr", "PBEsol": 0.22, "r²SCAN": 0.37, "RPBE": 0.21}, {"member": "Nb", "note": "Its record lists doubts.", "PBEsol": -0.02, "r²SCAN": -0.01, "RPBE": -0.02}, {"member": "Mo", "note": "Its record lists doubts.", "PBEsol": -0.01, "r²SCAN": -0.01, "RPBE": 0.0}, {"member": "Ru", "PBEsol": 0.25, "r²SCAN": 0.21, "RPBE": 0.24}, {"member": "Rh", "PBEsol": 0.27, "r²SCAN": 0.24, "RPBE": 0.25}, {"member": "Pd", "PBEsol": 0.19, "r²SCAN": 0.16, "RPBE": 0.16}, {"member": "Ag", "PBEsol": 0.05, "r²SCAN": 0.07, "RPBE": 0.08}, {"member": "In", "PBEsol": 0.35, "RPBE": 0.38}, {"member": "Sn"}, {"member": "Sb"}, {"member": "Hf", "PBEsol": 0.14, "r²SCAN": 0.27, "RPBE": 0.15}, {"member": "Ta", "note": "Its record lists doubts.", "PBEsol": -0.01, "r²SCAN": -0.01, "RPBE": -0.01}, {"member": "W", "note": "Its record lists doubts.", "PBEsol": 0.0, "r²SCAN": -0.01, "RPBE": 0.0}, {"member": "Re", "PBEsol": 0.13, "r²SCAN": 0.08, "RPBE": 0.14}, {"member": "Os", "PBEsol": 0.26, "r²SCAN": 0.23, "RPBE": 0.27}, {"member": "Ir", "PBEsol": 0.31, "r²SCAN": 0.29, "RPBE": 0.31}, {"member": "Pt", "PBEsol": 0.26, "r²SCAN": 0.25, "RPBE": 0.25}, {"member": "Au", "PBEsol": 0.14, "r²SCAN": 0.14, "RPBE": 0.13}, {"member": "Bi"}]}]}